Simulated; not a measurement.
{"series": "Wet etching by F⁻ with NH₄⁺, with 3 further water molecules: Si(OH)₂ in a ring of O and SiH₂", "what_changes": "the ring's size", "about": "These values are gathered from the members' own records, and the series may have further members that aren't given here. A pair of members is compared in the methods that have both. The methods disagree on it if two put it in opposite orders, each by more than any stated margin, and it's otherwise too close to tell if one is within that margin. Signs are counted likewise. A percentage is null where the mean size is within the margin. Agreement between methods doesn't show that they're right.", "quantities": [{"quantity": "the free-energy barrier at 25 °C, in kJ/mol, as the largest rise from the separate reactants, their complex or an intermediate", "methods_and_checks": ["Each cluster is a free molecule, whose name gives the bond that breaks after a dash, or as atoms 1 and 2 of its SMILES, and one step's rate isn't a film's etch rate. The functionals' values are def2-TZVPD single points by PySCF 2.15.1, in SMD water unless another continuum is named, on B3LYP-D4's structures, which a learned potential proposed, and with B3LYP-D4's vibrations. Any CCSD(T) is Psi4 1.11's DLPNO, with MP2's correction to the basis limit and ωB97M-V's solvation. The separate reactants are the cluster alone, and the etchant with its waters, each at 1 mol/L but for water, which is pure. Every method's barrier is along the path whose top is the lowest found by ωB97M-V, though it may start from a minimum beside that path, and every method's highest free energy is on that same path, which needn't be the lowest by the other methods. These calculations missed their check against measurements. ωB97M-V's barriers are 13 kJ/mol (17%) off on average for molecules in water, and order 49 of 53 clearly different pairs rightly, but its differences are about as far off as the measured ones are large. Against films' etch rates it's 27 kJ/mol (30%) off for Si, Ge and their compounds, and 44 (54%) too low for metals' oxides. It orders only 24 of 35 clear pairs of films rightly, and wrongly makes nitride faster than silica in dilute HF, and Ge slower than Si in H₂O₂.", "The etchant's parts start together, and the cost of bringing them together from a dilute bath is left out."], "members": [{"member": "Si(OH)₂–O in the ring Si(OH)₂O(SiH₂O)", "note": "Associative. Its zero leaves out the coming together of F⁻ and NH₄⁺ from a dilute bath, whose free energy is −6 kJ/mol by ωB97M-V at 1 mol/L, from three waters round each.", "ωB97M-V": 31.1, "PBE0-D3(BJ)": 31.9, "r²SCAN-D4": 23.9, "LC-ωPBE-D3(BJ)": 38.2, "CCSD(T)": 38.5, "ωB97M-V in C-PCM": 24.5}, {"member": "Si(OH)₂–O in the ring Si(OH)₂O(SiH₂O)₂", "note": "Associative. Its zero leaves out the coming together of F⁻ and NH₄⁺ from a dilute bath, whose free energy is −6 kJ/mol by ωB97M-V at 1 mol/L, from three waters round each.", "ωB97M-V": 58.5, "PBE0-D3(BJ)": 55.3, "r²SCAN-D4": 51.7, "LC-ωPBE-D3(BJ)": 67.2, "ωB97M-V in C-PCM": 46.6}, {"member": "Si(OH)₂–O in the ring Si(OH)₂O(SiH₂O)₃", "note": "Associative. Its zero leaves out the coming together of F⁻ and NH₄⁺ from a dilute bath, whose free energy is −6 kJ/mol by ωB97M-V at 1 mol/L, from three waters round each.", "ωB97M-V": 71.4, "PBE0-D3(BJ)": 70.1, "r²SCAN-D4": 64.1, "LC-ωPBE-D3(BJ)": 79.8, "ωB97M-V in C-PCM": 66.6}, {"member": "Si(OH)₂–O in the ring Si(OH)₂O(SiH₂O)₄", "note": "Associative. Its zero leaves out the coming together of F⁻ and NH₄⁺ from a dilute bath, whose free energy is −6 kJ/mol by ωB97M-V at 1 mol/L, from three waters round each.", "ωB97M-V": 66.5, "PBE0-D3(BJ)": 67.4, "r²SCAN-D4": 59.7, "LC-ωPBE-D3(BJ)": 75.8, "ωB97M-V in C-PCM": 61.2}], "agreement": {"margin": 4.0, "all methods": {"on_each_member's_sign": {"agree": 4, "disagree": 0}, "on_each_pair's_order": {"agree": 5, "disagree": 0, "too_close_to_tell": 1}}, "PBE0-D3(BJ) against ωB97M-V": {"on_each_member's_sign": {"agree": 4, "disagree": 0}, "on_each_pair's_order": {"agree": 5, "disagree": 0, "too_close_to_tell": 1}, "mean_difference": -0.7, "mean_absolute_difference_as_percent_of_the_mean_size": 2.7, "mean_absolute_difference_in_changes_between_members_as_percent_of_their_mean_size": 11.2}, "r²SCAN-D4 against ωB97M-V": {"on_each_member's_sign": {"agree": 4, "disagree": 0}, "on_each_pair's_order": {"agree": 6, "disagree": 0}, "mean_difference": -7.03, "mean_absolute_difference_as_percent_of_the_mean_size": 12.4, "mean_absolute_difference_in_changes_between_members_as_percent_of_their_mean_size": 1.5}, "LC-ωPBE-D3(BJ) against ωB97M-V": {"on_each_member's_sign": {"agree": 4, "disagree": 0}, "on_each_pair's_order": {"agree": 5, "disagree": 0, "too_close_to_tell": 1}, "mean_difference": 8.37, "mean_absolute_difference_as_percent_of_the_mean_size": 14.7, "mean_absolute_difference_in_changes_between_members_as_percent_of_their_mean_size": 5.4}, "ωB97M-V in C-PCM against ωB97M-V": {"on_each_member's_sign": {"agree": 4, "disagree": 0}, "on_each_pair's_order": {"agree": 6, "disagree": 0}, "mean_difference": -7.15, "mean_absolute_difference_as_percent_of_the_mean_size": 12.6, "mean_absolute_difference_in_changes_between_members_as_percent_of_their_mean_size": 17.5}}}, {"quantity": "the path's highest free energy above the separate reactants at 25 °C, in kJ/mol", "methods_and_checks": ["Each cluster is a free molecule, whose name gives the bond that breaks after a dash, or as atoms 1 and 2 of its SMILES, and one step's rate isn't a film's etch rate. The functionals' values are def2-TZVPD single points by PySCF 2.15.1, in SMD water unless another continuum is named, on B3LYP-D4's structures, which a learned potential proposed, and with B3LYP-D4's vibrations. Any CCSD(T) is Psi4 1.11's DLPNO, with MP2's correction to the basis limit and ωB97M-V's solvation. The separate reactants are the cluster alone, and the etchant with its waters, each at 1 mol/L but for water, which is pure. Every method's barrier is along the path whose top is the lowest found by ωB97M-V, though it may start from a minimum beside that path, and every method's highest free energy is on that same path, which needn't be the lowest by the other methods. These calculations missed their check against measurements. ωB97M-V's barriers are 13 kJ/mol (17%) off on average for molecules in water, and order 49 of 53 clearly different pairs rightly, but its differences are about as far off as the measured ones are large. Against films' etch rates it's 27 kJ/mol (30%) off for Si, Ge and their compounds, and 44 (54%) too low for metals' oxides. It orders only 24 of 35 clear pairs of films rightly, and wrongly makes nitride faster than silica in dilute HF, and Ge slower than Si in H₂O₂.", "The etchant's parts start together, and the cost of bringing them together from a dilute bath is left out."], "members": [{"member": "Si(OH)₂–O in the ring Si(OH)₂O(SiH₂O)", "ωB97M-V": 31.1, "PBE0-D3(BJ)": 31.9, "r²SCAN-D4": 23.9, "LC-ωPBE-D3(BJ)": 38.2, "CCSD(T)": 38.5, "ωB97M-V in C-PCM": 24.5}, {"member": "Si(OH)₂–O in the ring Si(OH)₂O(SiH₂O)₂", "ωB97M-V": 58.5, "PBE0-D3(BJ)": 55.3, "r²SCAN-D4": 51.7, "LC-ωPBE-D3(BJ)": 67.2, "ωB97M-V in C-PCM": 46.6}, {"member": "Si(OH)₂–O in the ring Si(OH)₂O(SiH₂O)₃", "ωB97M-V": 71.4, "PBE0-D3(BJ)": 70.1, "r²SCAN-D4": 64.1, "LC-ωPBE-D3(BJ)": 79.8, "ωB97M-V in C-PCM": 66.6}, {"member": "Si(OH)₂–O in the ring Si(OH)₂O(SiH₂O)₄", "ωB97M-V": 66.5, "PBE0-D3(BJ)": 67.4, "r²SCAN-D4": 59.7, "LC-ωPBE-D3(BJ)": 75.8, "ωB97M-V in C-PCM": 61.2}], "agreement": {"margin": 4.0, "all methods": {"on_each_member's_sign": {"agree": 4, "disagree": 0}, "on_each_pair's_order": {"agree": 5, "disagree": 0, "too_close_to_tell": 1}}, "PBE0-D3(BJ) against ωB97M-V": {"on_each_member's_sign": {"agree": 4, "disagree": 0}, "on_each_pair's_order": {"agree": 5, "disagree": 0, "too_close_to_tell": 1}, "mean_difference": -0.7, "mean_absolute_difference_as_percent_of_the_mean_size": 2.7, "mean_absolute_difference_in_changes_between_members_as_percent_of_their_mean_size": 11.2}, "r²SCAN-D4 against ωB97M-V": {"on_each_member's_sign": {"agree": 4, "disagree": 0}, "on_each_pair's_order": {"agree": 6, "disagree": 0}, "mean_difference": -7.03, "mean_absolute_difference_as_percent_of_the_mean_size": 12.4, "mean_absolute_difference_in_changes_between_members_as_percent_of_their_mean_size": 1.5}, "LC-ωPBE-D3(BJ) against ωB97M-V": {"on_each_member's_sign": {"agree": 4, "disagree": 0}, "on_each_pair's_order": {"agree": 5, "disagree": 0, "too_close_to_tell": 1}, "mean_difference": 8.37, "mean_absolute_difference_as_percent_of_the_mean_size": 14.7, "mean_absolute_difference_in_changes_between_members_as_percent_of_their_mean_size": 5.4}, "ωB97M-V in C-PCM against ωB97M-V": {"on_each_member's_sign": {"agree": 4, "disagree": 0}, "on_each_pair's_order": {"agree": 6, "disagree": 0}, "mean_difference": -7.15, "mean_absolute_difference_as_percent_of_the_mean_size": 12.6, "mean_absolute_difference_in_changes_between_members_as_percent_of_their_mean_size": 17.5}}}]}